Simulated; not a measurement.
{"material": "I-42d AgGaTe₂(110) on I-42d CuAlTe₂(110)", "family": "junctions of semiconductors and insulators", "design": {"substrate": "CuAlTe2", "film": "AgGaTe2", "fit": 1}, "method": "One abrupt interface between two stoichiometric slabs in vacuum, at 0 K, with the film strained to the substrate. Indices are on the axes of each space group's standard setting. Each crystal was relaxed beforehand in r²SCAN+rVV10 in VASP. The learned potential PET-MAD ranked its faces and endings, and with D3 chose the arrangement, and but for magnetic metals and some other magnets set the film's thinning and inner displacements and each slab's far face, which DFT holds as they are. r²SCAN+rVV10 in our DFT code (PAW, 480 eV, dipole correction) relaxed up to 6 Å on each side of the interface, and the same atoms of each slab alone, for up to three pairs of endings. The values are those of the pair with the highest work of separation less the cost of its two cuts, which is the potential's. Band edges are those of the unstrained bulk crystals in HSE06, plus any spin–orbit shift from r²SCAN in VASP, lined up by the atoms' potentials in each slab's middle, and followed to the interface along any field there.", "check_against_measurements": {"summary": "The valence offsets were compared with published measurements on 103 pairs, whatever face was measured, and the conduction offsets on 40, many of them derived from measured gaps. They were 0.91 and 0.93 eV off (root mean square). Half of the valence offsets were within 0.38 eV, but 19 missed by over 1 eV, and the worst by 3.9 eV. Sorted afterwards, those with a face that is said to be made neutral by a partly filled plane, or with a warning of a field, did no better than predicting no change, and those with a gap of over 6 eV were about 1.2 eV off. The work and the dipole are unchecked. About a fifth of the library was added after this comparison: most of its magnets, ordered alloys and semimetals, every crystal of over 24 atoms, and those with Pr, Nd or a noble gas.", "properties": {"valence offset": {"bar": "missed, with a mean error in a change of 0.92 eV, against a bar of 0.35 and 1.76 for predicting no change", "least_change_taken_as_resolved": "0.95 eV"}, "conduction offset": {"bar": "missed, with a mean error in a change of 0.70 eV, against a bar of 0.35 and 1.42 for predicting no change", "least_change_taken_as_resolved": "0.95 eV"}}}, "known_limit": "Our DFT code often warns that a k-mesh, which is shifted off Γ, lacks the crystal's symmetry. For 107 bulk crystals with that warning, the HSE06 gaps were within 0.1 eV of VASP's. Its effect on the slabs is untested.", "warnings": ["Nothing tests whether the two crystals would react, or whether this interface could be grown. Other faces, endings or oxygen contents can give very different values."], "substrate": {"formula": "CuAlTe2", "space_group": "I-42d", "lattice_lengths_A": [6.017, 6.017, 11.96], "face": "(110)", "cells_in_the_ending": 1, "outer_planes_before_relaxing": "CuAlTe₂, CuAlTe₂ at 2.2 Å", "hse06_gap_eV": 2.11, "r2scan_rvv10_gap_without_spin_orbit_coupling_eV": 1.69, "spin_orbit_coupling_included": true, "bare_ionisation_energy_eV": 5.33, "bare_electron_affinity_eV": 3.22}, "film": {"formula": "AgGaTe2", "space_group": "I-42d", "lattice_lengths_A": [6.32, 6.32, 12.068], "face": "(110)", "cells_in_the_ending": 1, "outer_planes_before_relaxing": "AgGaTe₂, AgGaTe₂ at 2.3 Å", "note": "The lattice lengths are the unstrained crystal's, and the bare levels the strained film's.", "hse06_gap_eV": 1.06, "r2scan_rvv10_gap_without_spin_orbit_coupling_eV": 0.77, "spin_orbit_coupling_included": true, "bare_ionisation_energy_eV": 5.14, "bare_electron_affinity_eV": 4.08}, "fit": "1 cell of AgGaTe₂(110) on 1 of CuAlTe₂(110), with [1-11] along [1-11], in 50.9 Å² and 76 atoms; the film is strained by −0.9% and −4.8% in the plane and +2.4% along its normal", "values": {"valence_offset_eV": 0.14, "conduction_offset_eV": -0.91, "work_of_separation_J_per_m2": 0.9, "shortest_distance_across_A": 2.56, "interface_dipole_eV": -0.05, "alignment": "between types I and II, as the two valence edges are nearly level"}, "standard_errors": {}, "definitions": {"valence_offset_eV": "The film's valence edge less the substrate's.", "conduction_offset_eV": "The film's conduction edge less the substrate's.", "work_of_separation_J_per_m2": "The energy to part the interface into two relaxed slabs, with the film still strained.", "shortest_distance_across_A": "The shortest distance between an atom of the substrate and one of the film.", "interface_dipole_eV": "How far joining raises the film's levels against the substrate's, from where a common vacuum level puts them."}, "search": ["the learned potential PET-MAD, with D3's dispersion, relaxed 32 placings, and has a work of separation of 0.92 J/m² for this one", "CuAlTe₂ ends, before relaxing and in one cell of its face, in CuAlTe₂, CuAlTe₂ at 2.2 Å", "AgGaTe₂ ends, before relaxing and in one cell of its face, in AgGaTe₂, AgGaTe₂ at 2.3 Å"], "other_endings": [], "bonding": "shortest distance across 2.56 Å (Te–Cu, the film's atom first); contacts within 1.17 times their covalent radii and 0.7 Å of both atoms' shortest: Te–Cu 2.0 per nm² at 2.56 Å, Te–Al 2.0 per nm² at 2.60 Å, Ga–Te 2.0 per nm² at 2.64 Å, Ag–Te 2.0 per nm² at 2.74 Å", "structure": {"cell_A": [[7.339, 0.0, 0.0], [-2.406, 6.934, 0.0], [0.0, 0.0, 56.0]], "symbols": "Te Cu Al Te Te Cu Al Te Te Cu Al Te Te Cu Al Te Te Cu Al Te Te Cu Al Te Te Cu Al Te Te Cu Al Te Te Cu Al Te Te Ag Ga Te Te Ag Ga Te Te Ag Ga Te Te Ag Ga Te Te Ag Ga Te Te Ag Ga Te Te Ag Ga Te Te Ag Ga Te Te Ag Ga Te Te Ag Ga Te", "substrate_atoms": 36, "positions_from_the_learned_potential_A": [[2.34, 6.09, 7.95], [6.93, 0.31, 8.65], [1.87, 3.65, 8.74], [-0.09, 2.57, 7.6], [-1.19, 6.0, 10.12], [-0.84, 3.4, 9.9], [3.65, 0.07, 10.11], [3.84, 2.68, 10.14], [0.06, 2.6, 12.2], [2.49, 3.47, 12.18], [4.92, 6.9, 12.24], [2.44, 6.05, 12.27], [3.66, 2.57, 14.32], [1.26, 6.93, 14.36], [-1.2, 3.47, 14.36], [-1.17, 6.1, 14.4], [2.5, 6.1, 16.45], [-2.41, 6.93, 16.49], [2.47, 3.47, 16.49], [-0.01, 2.57, 16.52], [-1.21, 6.04, 18.57], [-1.2, 3.47, 18.61], [1.26, 6.93, 18.61], [3.71, 2.63, 18.65], [0.04, 2.61, 20.68], [2.47, 3.46, 20.74], [4.93, 6.92, 20.74], [2.46, 6.03, 20.78], [3.67, 2.55, 22.81], [1.26, 6.91, 22.88], [6.13, 3.45, 22.83], [-1.17, 6.07, 22.91], [2.48, 6.07, 24.97], [4.9, 6.88, 25.0], [2.46, 3.45, 24.97], [0.03, 2.52, 24.92], [-0.12, 2.53, 48.4], [1.98, 3.54, 47.06], [6.94, 0.38, 47.15], [2.26, 6.23, 47.72], [-1.29, 5.93, 45.55], [-0.85, 3.09, 45.78], [1.14, 6.87, 45.46], [3.74, 2.53, 45.3], [2.38, 6.01, 43.3], [-2.37, 6.84, 43.2], [2.45, 3.42, 43.21], [-0.02, 2.63, 43.11], [3.65, 2.64, 41.01], [1.31, 6.85, 40.92], [6.12, 3.42, 40.92], [-1.28, 6.01, 40.82], [-0.08, 2.54, 38.72], [2.51, 3.38, 38.62], [4.92, 6.89, 38.63], [2.45, 6.1, 38.53], [-1.22, 6.1, 36.43], [-1.15, 3.38, 36.34], [1.25, 6.89, 36.34], [3.59, 2.54, 36.24], [2.38, 6.01, 34.15], [-2.37, 6.84, 34.04], [2.45, 3.42, 34.05], [-0.02, 2.63, 33.96], [3.66, 2.61, 31.88], [1.3, 6.81, 31.76], [6.11, 3.43, 31.78], [-1.31, 6.02, 31.63], [-0.05, 2.56, 29.6], [2.55, 3.39, 29.51], [4.89, 6.9, 29.42], [2.42, 6.12, 29.34], [-1.27, 6.16, 27.17], [-1.11, 3.44, 27.25], [1.23, 6.92, 27.15], [3.62, 2.58, 27.12]], "relaxed_positions_A": [[2.34, 6.09, 7.95], [6.93, 0.31, 8.65], [1.87, 3.65, 8.74], [-0.09, 2.57, 7.6], [-1.19, 6.0, 10.12], [-0.84, 3.4, 9.9], [3.65, 0.07, 10.11], [3.84, 2.68, 10.14], [0.06, 2.6, 12.2], [2.49, 3.47, 12.18], [4.92, 6.9, 12.24], [2.44, 6.05, 12.27], [3.66, 2.57, 14.32], [1.26, 6.93, 14.36], [-1.2, 3.47, 14.36], [-1.17, 6.1, 14.4], [2.5, 6.1, 16.45], [-2.41, 6.93, 16.49], [2.47, 3.47, 16.49], [-0.01, 2.57, 16.52], [-1.21, 6.04, 18.57], [-1.2, 3.47, 18.61], [1.26, 6.93, 18.61], [3.71, 2.63, 18.65], [0.04, 2.62, 20.68], [2.47, 3.46, 20.74], [4.94, 6.92, 20.75], [2.45, 6.03, 20.78], [3.67, 2.55, 22.81], [1.27, 6.91, 22.88], [6.14, 3.45, 22.83], [-1.17, 6.08, 22.92], [2.48, 6.07, 24.98], [4.91, 6.88, 25.02], [2.46, 3.44, 24.96], [0.03, 2.51, 24.94], [-0.12, 2.54, 48.39], [1.98, 3.56, 47.05], [6.94, 0.39, 47.15], [2.26, 6.24, 47.72], [-1.29, 5.94, 45.55], [-0.85, 3.1, 45.78], [1.14, 6.88, 45.46], [3.74, 2.54, 45.3], [2.38, 6.02, 43.3], [-2.36, 6.86, 43.2], [2.45, 3.43, 43.2], [-0.02, 2.64, 43.11], [3.65, 2.65, 41.01], [1.31, 6.86, 40.92], [6.12, 3.43, 40.92], [-1.28, 6.02, 40.82], [-0.08, 2.55, 38.72], [2.51, 3.39, 38.62], [4.92, 6.9, 38.63], [2.45, 6.11, 38.53], [-1.22, 6.12, 36.43], [-1.15, 3.4, 36.34], [1.25, 6.9, 36.34], [3.6, 2.55, 36.24], [2.38, 6.02, 34.15], [-2.36, 6.86, 34.04], [2.45, 3.43, 34.05], [-0.02, 2.64, 33.96], [3.66, 2.61, 31.89], [1.31, 6.8, 31.75], [6.11, 3.44, 31.78], [-1.32, 6.03, 31.62], [-0.06, 2.56, 29.62], [2.55, 3.39, 29.52], [4.9, 6.9, 29.42], [2.42, 6.12, 29.34], [-1.28, 6.16, 27.19], [-1.1, 3.44, 27.26], [1.23, 6.92, 27.15], [3.62, 2.58, 27.13]], "largest_force_eV_per_A": 0.009}, "run_times": ["structure search with the learned potential PET-MAD and D3 (76 atoms): 170 s on 16 vCPUs (AMD EPYC).", "r²SCAN+rVV10 potentials and edges of a bulk crystal in our DFT code, 2 runs (8 atoms): 8 s each on 16 vCPUs (AMD EPYC).", "HSE06 band edges of a bulk crystal in our DFT code, 2 runs (8 atoms): 13 to 17 s each on 16 vCPUs (AMD EPYC).", "r²SCAN+rVV10 relaxation of a slab in our DFT code, 3 runs (36 to 76 atoms): 28 to 112 s each on 16 vCPUs (AMD EPYC).", "r²SCAN+rVV10 single point of a slab in our DFT code, 3 runs (36 to 76 atoms): 24 to 153 s each on 16 vCPUs (AMD EPYC, Intel Xeon)."]}